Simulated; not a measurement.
{"series": "Clusters of 2 atoms on β-Si₃N₄(10-10) with 4.5 NH₂ and 4.5 NH per nm²", "what_changes": "the metal", "about": "These values are gathered from the members' own records, and the series may have further members that aren't given here. A pair of members is compared in the methods that have both. The methods disagree on it if two put it in opposite orders, each by more than any stated margin, and it's otherwise too close to tell if one is within that margin. Signs are counted likewise. A percentage is null where the mean size is within the margin. Agreement between methods doesn't show that they're right.", "quantities": [{"quantity": "heaped less flat, for the whole cluster (positive if flat is lower), in eV", "methods_and_checks": ["Slab DFT in our DFT code, on the lowest flat and heaped clusters that a search with learned potentials and DFT found. Each semilocal method relaxed those, and any hybrid's or VASP's values are single points. A positive binding is a gain. One that breaks or much stretches a bond of the slab counts as reacted, and is used only where no other was found, or where most clusters react. A cluster is heaped if an atom sits on top of others, or stands over 1.2 Å above one and clearly further from the slab, so an upright one counts. Any other is called flat, and can be tilted, puckered or even three-dimensional. Either may be a saddle. This method missed our own marks against measurements. In r²SCAN+rVV10, dimers' binding on metals had a median error of 47% (0.09 eV; always guessing the measured median gives 34%), too strong in 6 of 14, with the right sign in 10 of 11 changes over 0.1 eV. Lone atoms' binding, nearly all on metals, had a median error of 26% (0.53 eV; always guessing the measured median gives 15%), too strong in 21 of 26, with the right sign in 48 of 62 changes over 0.1 eV. Whether the flat cluster of six is the lower gave the observed wetting in 50 of 59 pairs, and wrongly said 'wets' in 9 and 'does not wet' in 0, while guessing that metals alone are wetted gets 50. No nitride, silica or passivated face was among these. The search can miss a form's lowest cluster, and the slab, its mesh or a sheet's cell can be too small. A search of twice the effort from another seed, on 25 random pairs whose surface mostly stays intact, ended over 0.1 eV lower for 8 of 129 structures and as much higher for 1 (by at most 1.2 eV, or 11% of that one's binding against free atoms). It found 6 forms that the first hadn't, and missed 3. With a denser mesh (and a metal one layer thicker) or a wider sheet, the binding per atom of 12 clusters of four against free atoms moved by at most 0.09 eV (2%). Heaped less flat moved by at most 0.11 eV (10% of its mean size), but for one case whose new search missed the lowest heap, by 2.0 eV."], "members": [{"member": "Ag", "note": "Its own record lists doubts.", "r²SCAN+rVV10": 0.47, "PBEsol": 0.45, "rev-vdW-DF2": 0.37, "HSE06+D3(BJ)": 0.35}, {"member": "Al", "note": "Its heaped form reaches 1.5 Å deeper than the flat one, into the surface or a hollow of it, and so isn't a mound on top. Its own record lists doubts.", "r²SCAN+rVV10": 0.31, "PBEsol": 0.15, "rev-vdW-DF2": 0.21, "HSE06+D3(BJ)": 0.26}, {"member": "Au", "note": "Its own record lists doubts.", "r²SCAN+rVV10": 0.8, "PBEsol": 0.81, "rev-vdW-DF2": 0.7, "HSE06+D3(BJ)": 0.68}, {"member": "Co", "note": "Its own record lists doubts.", "r²SCAN+rVV10": 0.09, "PBEsol": -0.35, "rev-vdW-DF2": -0.3, "HSE06+D3(BJ)": 0.13}, {"member": "Cu", "note": "Its own record lists doubts.", "r²SCAN+rVV10": 0.22, "PBEsol": 0.22, "rev-vdW-DF2": 0.19, "HSE06+D3(BJ)": 0.08}, {"member": "Fe", "note": "Its flat form's atoms differ in height by 0.8 Å, so that form isn't a level layer. Its heaped form reaches 1.2 Å deeper than the flat one, into the surface or a hollow of it, and so isn't a mound on top. Its own record lists doubts.", "r²SCAN+rVV10": 0.04, "PBEsol": 0.07, "rev-vdW-DF2": 0.06, "HSE06+D3(BJ)": 0.03}, {"member": "In", "note": "Its own record lists doubts.", "r²SCAN+rVV10": 0.29, "PBEsol": 0.22, "rev-vdW-DF2": 0.23, "HSE06+D3(BJ)": 0.35}, {"member": "Mg", "note": "Its heaped form reaches 1.2 Å deeper than the flat one, into the surface or a hollow of it, and so isn't a mound on top.", "r²SCAN+rVV10": -0.13, "PBEsol": -0.14, "rev-vdW-DF2": -0.07, "HSE06+D3(BJ)": -0.15}, {"member": "Mn", "note": "Its heaped form reaches 1.4 Å deeper than the flat one, into the surface or a hollow of it, and so isn't a mound on top. Its own record lists doubts.", "r²SCAN+rVV10": 0.14, "PBEsol": 0.3, "rev-vdW-DF2": 0.33, "HSE06+D3(BJ)": 0.26}, {"member": "Mo", "note": "Its flat form's atoms differ in height by 1.4 Å, so that form isn't a level layer. Its own record lists doubts.", "r²SCAN+rVV10": -0.08, "PBEsol": -0.05, "rev-vdW-DF2": -0.14, "HSE06+D3(BJ)": -0.16}, {"member": "Nb", "note": "Its flat form's atoms differ in height by 1.3 Å, so that form isn't a level layer. A reacted structure lies 1.3 eV lower in r²SCAN+rVV10. Its own record lists doubts.", "r²SCAN+rVV10": -0.09, "PBEsol": -0.14, "rev-vdW-DF2": -0.14, "HSE06+D3(BJ)": -0.19}, {"member": "Pd", "note": "Its own record lists doubts.", "r²SCAN+rVV10": 0.41, "PBEsol": 0.43, "rev-vdW-DF2": 0.34, "HSE06+D3(BJ)": 0.4}, {"member": "Re", "note": "Its flat form's atoms differ in height by 1.5 Å, so that form isn't a level layer. Its own record lists doubts.", "r²SCAN+rVV10": 0.21, "PBEsol": 0.17, "rev-vdW-DF2": -0.03, "HSE06+D3(BJ)": 0.11}, {"member": "Rh", "note": "Its own record lists doubts.", "r²SCAN+rVV10": 0.07, "PBEsol": -0.12, "rev-vdW-DF2": -0.25, "HSE06+D3(BJ)": 0.12}, {"member": "Sn", "note": "Its own record lists doubts.", "r²SCAN+rVV10": 0.58, "PBEsol": 0.72, "rev-vdW-DF2": 0.71, "HSE06+D3(BJ)": 0.77}, {"member": "Ta", "note": "Its flat form's atoms differ in height by 1.4 Å, so that form isn't a level layer. A reacted structure lies 1.6 eV lower in r²SCAN+rVV10. Its own record lists doubts.", "r²SCAN+rVV10": -0.21, "PBEsol": -0.29, "rev-vdW-DF2": -0.3, "HSE06+D3(BJ)": -0.36}, {"member": "Ti", "note": "Its flat form's atoms differ in height by 1.3 Å, so that form isn't a level layer. A reacted structure lies 2.3 eV lower in r²SCAN+rVV10. Its own record lists doubts.", "r²SCAN+rVV10": 0.14, "PBEsol": 1.55, "rev-vdW-DF2": 0.66, "HSE06+D3(BJ)": -0.23}, {"member": "W", "note": "Its heaped form reaches 0.9 Å deeper than the flat one, into the surface or a hollow of it, and so isn't a mound on top. Its own record lists doubts.", "r²SCAN+rVV10": -0.24, "PBEsol": -0.36, "rev-vdW-DF2": -0.36, "HSE06+D3(BJ)": -0.3}, {"member": "Zn", "r²SCAN+rVV10": 0.16, "PBEsol": 0.09, "rev-vdW-DF2": 0.14, "HSE06+D3(BJ)": 0.27}], "agreement": {"margin": 0.05, "all methods": {"on_each_member's_sign": {"agree": 13, "disagree": 3, "too_close_to_tell": 3}, "on_each_pair's_order": {"agree": 110, "disagree": 35, "too_close_to_tell": 26}}, "PBEsol against r²SCAN+rVV10": {"on_each_member's_sign": {"agree": 15, "disagree": 2, "too_close_to_tell": 2}, "on_each_pair's_order": {"agree": 130, "disagree": 18, "too_close_to_tell": 23}, "mean_difference": 0.0289, "mean_absolute_difference_as_percent_of_the_mean_size": 65.2, "mean_absolute_difference_in_changes_between_members_as_percent_of_their_mean_size": 89.4}, "rev-vdW-DF2 against r²SCAN+rVV10": {"on_each_member's_sign": {"agree": 15, "disagree": 2, "too_close_to_tell": 2}, "on_each_pair's_order": {"agree": 127, "disagree": 17, "too_close_to_tell": 27}, "mean_difference": -0.0437, "mean_absolute_difference_as_percent_of_the_mean_size": 57.1, "mean_absolute_difference_in_changes_between_members_as_percent_of_their_mean_size": 64.7}, "HSE06+D3(BJ) against r²SCAN+rVV10": {"on_each_member's_sign": {"agree": 17, "disagree": 1, "too_close_to_tell": 1}, "on_each_pair's_order": {"agree": 137, "disagree": 8, "too_close_to_tell": 26}, "mean_difference": -0.04, "mean_absolute_difference_as_percent_of_the_mean_size": 40.6, "mean_absolute_difference_in_changes_between_members_as_percent_of_their_mean_size": 44.8}}}, {"quantity": "binding per atom, against lone adatoms, in eV", "methods_and_checks": ["Slab DFT in our DFT code, on the lowest flat and heaped clusters that a search with learned potentials and DFT found. Each semilocal method relaxed those, and any hybrid's or VASP's values are single points. A positive binding is a gain. One that breaks or much stretches a bond of the slab counts as reacted, and is used only where no other was found, or where most clusters react. A cluster is heaped if an atom sits on top of others, or stands over 1.2 Å above one and clearly further from the slab, so an upright one counts. Any other is called flat, and can be tilted, puckered or even three-dimensional. Either may be a saddle. This method missed our own marks against measurements. In r²SCAN+rVV10, dimers' binding on metals had a median error of 47% (0.09 eV; always guessing the measured median gives 34%), too strong in 6 of 14, with the right sign in 10 of 11 changes over 0.1 eV. Lone atoms' binding, nearly all on metals, had a median error of 26% (0.53 eV; always guessing the measured median gives 15%), too strong in 21 of 26, with the right sign in 48 of 62 changes over 0.1 eV. Whether the flat cluster of six is the lower gave the observed wetting in 50 of 59 pairs, and wrongly said 'wets' in 9 and 'does not wet' in 0, while guessing that metals alone are wetted gets 50. No nitride, silica or passivated face was among these. The search can miss a form's lowest cluster, and the slab, its mesh or a sheet's cell can be too small. A search of twice the effort from another seed, on 25 random pairs whose surface mostly stays intact, ended over 0.1 eV lower for 8 of 129 structures and as much higher for 1 (by at most 1.2 eV, or 11% of that one's binding against free atoms). It found 6 forms that the first hadn't, and missed 3. With a denser mesh (and a metal one layer thicker) or a wider sheet, the binding per atom of 12 clusters of four against free atoms moved by at most 0.09 eV (2%). Heaped less flat moved by at most 0.11 eV (10% of its mean size), but for one case whose new search missed the lowest heap, by 2.0 eV."], "members": [{"member": "Ag", "note": "Its own record lists doubts.", "r²SCAN+rVV10": 1.08, "PBEsol": 1.21, "rev-vdW-DF2": 1.09, "HSE06+D3(BJ)": 1.06}, {"member": "Al", "note": "Its heaped form reaches 1.5 Å deeper than the flat one, into the surface or a hollow of it, and so isn't a mound on top. Its own record lists doubts.", "r²SCAN+rVV10": 0.54, "PBEsol": 0.52, "rev-vdW-DF2": 0.43, "HSE06+D3(BJ)": 0.52}, {"member": "Au", "note": "Its own record lists doubts.", "r²SCAN+rVV10": 1.31, "PBEsol": 1.43, "rev-vdW-DF2": 1.29, "HSE06+D3(BJ)": 1.29}, {"member": "Bi", "note": "Its own record lists doubts.", "r²SCAN+rVV10": 1.19, "PBEsol": 1.66, "rev-vdW-DF2": 1.5, "HSE06+D3(BJ)": 1.24}, {"member": "Co", "note": "Its own record lists doubts.", "r²SCAN+rVV10": 0.71, "PBEsol": 1.3, "rev-vdW-DF2": 1.09, "HSE06+D3(BJ)": 0.58}, {"member": "Cu", "note": "Its own record lists doubts.", "r²SCAN+rVV10": 0.97, "PBEsol": 1.09, "rev-vdW-DF2": 1.0, "HSE06+D3(BJ)": 0.93}, {"member": "Fe", "note": "Its flat form's atoms differ in height by 0.8 Å, so that form isn't a level layer. Its heaped form reaches 1.2 Å deeper than the flat one, into the surface or a hollow of it, and so isn't a mound on top. Its own record lists doubts.", "r²SCAN+rVV10": 0.47, "PBEsol": 1.18, "rev-vdW-DF2": 0.97, "HSE06+D3(BJ)": 0.13}, {"member": "In", "note": "Its own record lists doubts.", "r²SCAN+rVV10": 0.4, "PBEsol": 0.42, "rev-vdW-DF2": 0.37, "HSE06+D3(BJ)": 0.3}, {"member": "Ir", "note": "A reacted structure lies 1.0 eV lower in r²SCAN+rVV10. Its own record lists doubts.", "r²SCAN+rVV10": 0.97, "PBEsol": 0.7, "rev-vdW-DF2": 1.08, "HSE06+D3(BJ)": 0.72}, {"member": "Mg", "note": "Its heaped form reaches 1.2 Å deeper than the flat one, into the surface or a hollow of it, and so isn't a mound on top.", "r²SCAN+rVV10": 0.14, "PBEsol": 0.15, "rev-vdW-DF2": 0.09, "HSE06+D3(BJ)": 0.1}, {"member": "Mn", "note": "Its heaped form reaches 1.4 Å deeper than the flat one, into the surface or a hollow of it, and so isn't a mound on top. Its own record lists doubts.", "r²SCAN+rVV10": 0.34, "PBEsol": 0.51, "rev-vdW-DF2": 0.42, "HSE06+D3(BJ)": 0.23}, {"member": "Mo", "note": "Its flat form's atoms differ in height by 1.4 Å, so that form isn't a level layer. Its own record lists doubts.", "r²SCAN+rVV10": 1.43, "PBEsol": 2.5, "rev-vdW-DF2": 2.35, "HSE06+D3(BJ)": 1.37}, {"member": "Nb", "note": "Its flat form's atoms differ in height by 1.3 Å, so that form isn't a level layer. A reacted structure lies 1.3 eV lower in r²SCAN+rVV10. Its own record lists doubts.", "r²SCAN+rVV10": 1.24, "PBEsol": 1.92, "rev-vdW-DF2": 1.82, "HSE06+D3(BJ)": 1.29}, {"member": "Ni", "note": "A reacted structure lies 0.9 eV lower in r²SCAN+rVV10. Its own record lists doubts.", "r²SCAN+rVV10": 0.72, "PBEsol": 0.21, "rev-vdW-DF2": 0.43, "HSE06+D3(BJ)": 0.93}, {"member": "Pd", "note": "Its own record lists doubts.", "r²SCAN+rVV10": 0.25, "PBEsol": 0.16, "rev-vdW-DF2": 0.23, "HSE06+D3(BJ)": 0.14}, {"member": "Pt", "note": "Its own record lists doubts.", "r²SCAN+rVV10": 0.66, "PBEsol": 0.21, "rev-vdW-DF2": 0.55, "HSE06+D3(BJ)": 0.31}, {"member": "Re", "note": "Its flat form's atoms differ in height by 1.5 Å, so that form isn't a level layer. Its own record lists doubts.", "r²SCAN+rVV10": 2.01, "PBEsol": 2.87, "rev-vdW-DF2": 2.49, "HSE06+D3(BJ)": 1.68}, {"member": "Rh", "note": "Its own record lists doubts.", "r²SCAN+rVV10": 0.42, "PBEsol": 0.38, "rev-vdW-DF2": 0.56, "HSE06+D3(BJ)": 0.27}, {"member": "Ru", "note": "A reacted structure lies 1.1 eV lower in r²SCAN+rVV10. Its own record lists doubts.", "r²SCAN+rVV10": 1.11, "PBEsol": 0.44, "rev-vdW-DF2": 0.9, "HSE06+D3(BJ)": 0.89}, {"member": "Sb", "note": "Its own record lists doubts.", "r²SCAN+rVV10": 1.39, "PBEsol": 1.48, "rev-vdW-DF2": 1.45, "HSE06+D3(BJ)": 1.35}, {"member": "Sn", "note": "Its own record lists doubts.", "r²SCAN+rVV10": 0.65, "PBEsol": 0.87, "rev-vdW-DF2": 0.77, "HSE06+D3(BJ)": 0.68}, {"member": "Ta", "note": "Its flat form's atoms differ in height by 1.4 Å, so that form isn't a level layer. A reacted structure lies 1.6 eV lower in r²SCAN+rVV10. Its own record lists doubts.", "r²SCAN+rVV10": 1.55, "PBEsol": 2.08, "rev-vdW-DF2": 1.83, "HSE06+D3(BJ)": 1.54}, {"member": "Ti", "note": "Its flat form's atoms differ in height by 1.3 Å, so that form isn't a level layer. A reacted structure lies 2.3 eV lower in r²SCAN+rVV10. Its own record lists doubts.", "r²SCAN+rVV10": 0.47, "PBEsol": 1.29, "rev-vdW-DF2": 0.86, "HSE06+D3(BJ)": 0.44}, {"member": "W", "note": "Its heaped form reaches 0.9 Å deeper than the flat one, into the surface or a hollow of it, and so isn't a mound on top. Its own record lists doubts.", "r²SCAN+rVV10": 1.98, "PBEsol": 2.81, "rev-vdW-DF2": 2.54, "HSE06+D3(BJ)": 1.88}, {"member": "Zn", "r²SCAN+rVV10": 0.07, "PBEsol": 0.09, "rev-vdW-DF2": 0.03, "HSE06+D3(BJ)": 0.06}], "agreement": {"margin": 0.04, "all methods": {"on_each_member's_sign": {"agree": 24, "disagree": 0, "too_close_to_tell": 1}, "on_each_pair's_order": {"agree": 232, "disagree": 52, "too_close_to_tell": 16}}, "PBEsol against r²SCAN+rVV10": {"on_each_member's_sign": {"agree": 25, "disagree": 0}, "on_each_pair's_order": {"agree": 245, "disagree": 41, "too_close_to_tell": 14}, "mean_difference": 0.216, "mean_absolute_difference_as_percent_of_the_mean_size": 43.1, "mean_absolute_difference_in_changes_between_members_as_percent_of_their_mean_size": 84.6}, "rev-vdW-DF2 against r²SCAN+rVV10": {"on_each_member's_sign": {"agree": 24, "disagree": 0, "too_close_to_tell": 1}, "on_each_pair's_order": {"agree": 259, "disagree": 23, "too_close_to_tell": 18}, "mean_difference": 0.163, "mean_absolute_difference_as_percent_of_the_mean_size": 26.4, "mean_absolute_difference_in_changes_between_members_as_percent_of_their_mean_size": 52.2}, "HSE06+D3(BJ) against r²SCAN+rVV10": {"on_each_member's_sign": {"agree": 25, "disagree": 0}, "on_each_pair's_order": {"agree": 273, "disagree": 7, "too_close_to_tell": 20}, "mean_difference": -0.0856, "mean_absolute_difference_as_percent_of_the_mean_size": 12.8, "mean_absolute_difference_in_changes_between_members_as_percent_of_their_mean_size": 23.4}}}, {"quantity": "energy per atom over the bulk metal, in eV", "methods_and_checks": ["Slab DFT in our DFT code, on the lowest flat and heaped clusters that a search with learned potentials and DFT found. Each semilocal method relaxed those, and any hybrid's or VASP's values are single points. A positive binding is a gain. One that breaks or much stretches a bond of the slab counts as reacted, and is used only where no other was found, or where most clusters react. A cluster is heaped if an atom sits on top of others, or stands over 1.2 Å above one and clearly further from the slab, so an upright one counts. Any other is called flat, and can be tilted, puckered or even three-dimensional. Either may be a saddle. This method missed our own marks against measurements. In r²SCAN+rVV10, dimers' binding on metals had a median error of 47% (0.09 eV; always guessing the measured median gives 34%), too strong in 6 of 14, with the right sign in 10 of 11 changes over 0.1 eV. Lone atoms' binding, nearly all on metals, had a median error of 26% (0.53 eV; always guessing the measured median gives 15%), too strong in 21 of 26, with the right sign in 48 of 62 changes over 0.1 eV. Whether the flat cluster of six is the lower gave the observed wetting in 50 of 59 pairs, and wrongly said 'wets' in 9 and 'does not wet' in 0, while guessing that metals alone are wetted gets 50. No nitride, silica or passivated face was among these. The search can miss a form's lowest cluster, and the slab, its mesh or a sheet's cell can be too small. A search of twice the effort from another seed, on 25 random pairs whose surface mostly stays intact, ended over 0.1 eV lower for 8 of 129 structures and as much higher for 1 (by at most 1.2 eV, or 11% of that one's binding against free atoms). It found 6 forms that the first hadn't, and missed 3. With a denser mesh (and a metal one layer thicker) or a wider sheet, the binding per atom of 12 clusters of four against free atoms moved by at most 0.09 eV (2%). Heaped less flat moved by at most 0.11 eV (10% of its mean size), but for one case whose new search missed the lowest heap, by 2.0 eV."], "members": [{"member": "Ag", "note": "Its own record lists doubts.", "r²SCAN+rVV10": 1.37, "PBEsol": 1.34, "rev-vdW-DF2": 1.13}, {"member": "Al", "note": "Its heaped form reaches 1.5 Å deeper than the flat one, into the surface or a hollow of it, and so isn't a mound on top. Its own record lists doubts.", "r²SCAN+rVV10": 1.91, "PBEsol": 2.01, "rev-vdW-DF2": 1.72}, {"member": "Au", "note": "Its own record lists doubts.", "r²SCAN+rVV10": 1.13, "PBEsol": 1.09, "rev-vdW-DF2": 0.92}, {"member": "Co", "note": "Its own record lists doubts.", "r²SCAN+rVV10": 2.81, "PBEsol": 3.24, "rev-vdW-DF2": 2.91}, {"member": "Cu", "note": "Its own record lists doubts.", "r²SCAN+rVV10": 1.89, "PBEsol": 1.84, "rev-vdW-DF2": 1.58}, {"member": "Fe", "note": "Its flat form's atoms differ in height by 0.8 Å, so that form isn't a level layer. Its heaped form reaches 1.2 Å deeper than the flat one, into the surface or a hollow of it, and so isn't a mound on top. Its own record lists doubts.", "r²SCAN+rVV10": 3.15, "PBEsol": 3.29, "rev-vdW-DF2": 2.96}, {"member": "Ir", "note": "A reacted structure lies 1.0 eV lower in r²SCAN+rVV10. Its own record lists doubts.", "r²SCAN+rVV10": 4.11, "PBEsol": 4.22, "rev-vdW-DF2": 3.92}, {"member": "Mg", "note": "Its heaped form reaches 1.2 Å deeper than the flat one, into the surface or a hollow of it, and so isn't a mound on top.", "r²SCAN+rVV10": 1.32, "PBEsol": 1.31, "rev-vdW-DF2": 1.02}, {"member": "Mo", "note": "Its flat form's atoms differ in height by 1.4 Å, so that form isn't a level layer. Its own record lists doubts.", "r²SCAN+rVV10": 3.83, "PBEsol": 3.92, "rev-vdW-DF2": 3.68}, {"member": "Nb", "note": "Its flat form's atoms differ in height by 1.3 Å, so that form isn't a level layer. A reacted structure lies 1.3 eV lower in r²SCAN+rVV10. Its own record lists doubts.", "r²SCAN+rVV10": 3.78, "PBEsol": 3.9, "rev-vdW-DF2": 3.7}, {"member": "Ni", "note": "A reacted structure lies 0.9 eV lower in r²SCAN+rVV10. Its own record lists doubts.", "r²SCAN+rVV10": 2.51, "PBEsol": 2.66, "rev-vdW-DF2": 2.46}, {"member": "Pd", "note": "Its own record lists doubts.", "r²SCAN+rVV10": 2.31, "PBEsol": 2.2, "rev-vdW-DF2": 2.12}, {"member": "Pt", "note": "Its own record lists doubts.", "r²SCAN+rVV10": 2.7, "PBEsol": 2.83, "rev-vdW-DF2": 2.57}, {"member": "Re", "note": "Its flat form's atoms differ in height by 1.5 Å, so that form isn't a level layer. Its own record lists doubts.", "r²SCAN+rVV10": 5.19, "PBEsol": 5.24, "rev-vdW-DF2": 5.01}, {"member": "Rh", "note": "Its own record lists doubts.", "r²SCAN+rVV10": 3.35, "PBEsol": 3.34, "rev-vdW-DF2": 3.21}, {"member": "Ru", "note": "A reacted structure lies 1.1 eV lower in r²SCAN+rVV10. Its own record lists doubts.", "r²SCAN+rVV10": 4.09, "PBEsol": 4.46, "rev-vdW-DF2": 4.13}, {"member": "Ta", "note": "Its flat form's atoms differ in height by 1.4 Å, so that form isn't a level layer. A reacted structure lies 1.6 eV lower in r²SCAN+rVV10. Its own record lists doubts.", "r²SCAN+rVV10": 4.84, "PBEsol": 4.82, "rev-vdW-DF2": 4.61}, {"member": "Ti", "note": "Its flat form's atoms differ in height by 1.3 Å, so that form isn't a level layer. A reacted structure lies 2.3 eV lower in r²SCAN+rVV10. Its own record lists doubts.", "r²SCAN+rVV10": 2.94, "PBEsol": 2.7, "rev-vdW-DF2": 2.87}, {"member": "W", "note": "Its heaped form reaches 0.9 Å deeper than the flat one, into the surface or a hollow of it, and so isn't a mound on top. Its own record lists doubts.", "r²SCAN+rVV10": 5.32, "PBEsol": 5.25, "rev-vdW-DF2": 4.98}, {"member": "Zn", "r²SCAN+rVV10": 1.38, "PBEsol": 1.38, "rev-vdW-DF2": 0.88}], "agreement": {"margin": 0.04, "all methods": {"on_each_member's_sign": {"agree": 20, "disagree": 0}, "on_each_pair's_order": {"agree": 179, "disagree": 3, "too_close_to_tell": 8}}, "PBEsol against r²SCAN+rVV10": {"on_each_member's_sign": {"agree": 20, "disagree": 0}, "on_each_pair's_order": {"agree": 181, "disagree": 2, "too_close_to_tell": 7}, "mean_difference": 0.0555, "mean_absolute_difference_as_percent_of_the_mean_size": 3.8, "mean_absolute_difference_in_changes_between_members_as_percent_of_their_mean_size": 10.9}, "rev-vdW-DF2 against r²SCAN+rVV10": {"on_each_member's_sign": {"agree": 20, "disagree": 0}, "on_each_pair's_order": {"agree": 182, "disagree": 1, "too_close_to_tell": 7}, "mean_difference": -0.177, "mean_absolute_difference_as_percent_of_the_mean_size": 6.4, "mean_absolute_difference_in_changes_between_members_as_percent_of_their_mean_size": 9.7}}}]}